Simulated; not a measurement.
{"material": "P6₃/mmc BN(0001) on Pnma PbCl₂(001)", "family": "junctions of semiconductors and insulators", "design": {"substrate": "PbCl2", "film": "BN", "fit": 1}, "method": "One abrupt interface between two stoichiometric slabs in vacuum, at 0 K, with the film strained to the substrate. Indices are on the axes of each space group's standard setting. Each crystal was relaxed beforehand in r²SCAN+rVV10 in VASP. The learned potential PET-MAD ranked its faces and endings, and with D3 chose the arrangement, and but for magnetic metals and some other magnets set the film's thinning and inner displacements and each slab's far face, which DFT holds as they are. r²SCAN+rVV10 in our DFT code (PAW, 480 eV, dipole correction) relaxed up to 6 Å on each side of the interface, and the same atoms of each slab alone, for up to three pairs of endings. The values are those of the pair with the highest work of separation less the cost of its two cuts, which is the potential's less what the bare slabs gain in DFT. Band edges are those of the unstrained bulk crystals in HSE06, plus any spin–orbit shift, lined up by the atoms' potentials in each slab's middle, and followed to the interface along any field there. The spin–orbit shifts of PbCl₂ are HSE06's own, on that build. They're how far the whole zone's edges move, against the mean potential, when the coupling is turned on.", "check_against_measurements": {"summary": "The valence offsets were compared with published measurements on 103 pairs, whatever face was measured, and the conduction offsets on 40, many of them derived from measured gaps. They were 0.91 and 0.93 eV off (root mean square). Half of the valence offsets were within 0.38 eV, but 19 missed by over 1 eV, and the worst by 3.9 eV. Sorted afterwards, those with a face that is said to be made neutral by a partly filled plane, or with a warning of a field, did no better than predicting no change, and those with a gap of over 6 eV were about 1.2 eV off. The work and the dipole are unchecked. About a fifth of the library was added after this comparison: most of its magnets, ordered alloys and semimetals, every crystal of over 24 atoms, and those with Pr, Nd or a noble gas.", "properties": {"valence offset": {"bar": "missed, with a mean error in a change of 0.92 eV, against a bar of 0.35 and 1.76 for predicting no change", "least_change_taken_as_resolved": "0.95 eV"}, "conduction offset": {"bar": "missed, with a mean error in a change of 0.70 eV, against a bar of 0.35 and 1.42 for predicting no change", "least_change_taken_as_resolved": "0.95 eV"}}}, "warnings": ["Nothing tests how far the two crystals would react in time, or whether this interface could be grown. Other faces, endings or oxygen contents can give very different values."], "caution": "Some of these results are doubtful; see the notes after them.", "substrate": {"formula": "PbCl2", "space_group": "Pnma", "lattice_lengths_A": [7.567, 4.524, 9.055], "face": "(001)", "cells_in_the_ending": 1, "outer_planes_before_relaxing": "Cl, PbCl at 0.7 Å, PbCl at 2.2 Å, Cl at 2.9 Å", "on_the_relaxed_bare_face": "each element's outermost atom lies at a depth of 0.0 Å for Cl and 0.8 Å for Pb", "hse06_gap_eV": 4.14, "r2scan_rvv10_gap_without_spin_orbit_coupling_eV": 4.26, "spin_orbit_coupling_included": true, "bare_ionisation_energy_eV": 7.29, "bare_electron_affinity_eV": 3.15}, "film": {"formula": "BN", "space_group": "P6_3/mmc", "lattice_lengths_A": [2.502, 2.502, 6.471], "face": "(0001)", "cells_in_the_ending": 1, "outer_planes_before_relaxing": "BN, BN at 3.2 Å", "on_the_relaxed_bare_face": "each element's outermost atom lies at a depth of 0.0 Å for N and 0.0 Å for B", "note": "The lattice lengths are the unstrained crystal's, and the bare levels the strained film's.", "hse06_gap_eV": 5.5, "r2scan_rvv10_gap_without_spin_orbit_coupling_eV": 4.72, "spin_orbit_coupling_included": false, "bare_ionisation_energy_eV": 6.96, "bare_electron_affinity_eV": 1.46}, "fit": "6 cells of BN(0001) on 1 of PbCl₂(001), with [1-100] along [010], in 34.2 Å² and 96 atoms; the film is strained by +4.4% and +0.8% in the plane and +0.5% along its normal", "values": {"valence_offset_eV": 0.19, "conduction_offset_eV": 1.55, "work_of_separation_J_per_m2": 0.28, "shortest_distance_across_A": 3.15, "interface_dipole_eV": -0.14, "alignment": "staggered (type II), with the lower conduction edge in PbCl₂ and the higher valence edge in BN"}, "standard_errors": {}, "definitions": {"valence_offset_eV": "The film's valence edge less the substrate's.", "conduction_offset_eV": "The film's conduction edge less the substrate's.", "work_of_separation_J_per_m2": "The energy to part the interface into two relaxed slabs, with the film still strained.", "shortest_distance_across_A": "The shortest distance between an atom of the substrate and one of the film.", "interface_dipole_eV": "How far joining raises the film's levels against the substrate's, from where a common vacuum level puts them."}, "search": ["the learned potential PET-MAD, with D3's dispersion, relaxed 32 placings, and has a work of separation of 0.25 J/m² for this one", "PbCl₂ ends, before relaxing and in one cell of its face, in Cl, PbCl at 0.7 Å, PbCl at 2.2 Å, Cl at 2.9 Å", "BN ends, before relaxing and in one cell of its face, in BN, BN at 3.2 Å"], "other_endings": [], "bonding": "shortest distance across 3.15 Å (B–Cl, the film's atom first); contacts within 1.17 times their covalent radii and 0.7 Å of both atoms' shortest: none", "structure": {"cell_A": [[4.524, 0.0, 0.0], [0.0, 7.567, 0.0], [0.0, 0.0, 50.4]], "symbols": "Cl Pb Cl Cl Pb Cl Cl Pb Cl Cl Pb Cl Cl Pb Cl Cl Pb Cl Cl Pb Cl Cl Pb Cl B N B N B N B N B N B N B N B N B N B N B N B N B N B N B N B N B N B N B N B N B N B N B N B N B N B N B N B N B N B N B N B N B N B N B N B N", "substrate_atoms": 24, "positions_from_the_learned_potential_A": [[3.39, 7.47, 7.03], [1.13, 5.75, 7.78], [1.13, 2.6, 7.68], [3.39, 4.73, 9.22], [3.39, 1.76, 9.21], [1.13, 7.31, 10.0], [1.13, 3.64, 11.62], [3.39, 5.58, 12.2], [3.39, 1.08, 12.39], [1.13, 6.49, 13.75], [1.13, 1.98, 13.95], [3.39, 3.95, 14.54], [3.39, 0.16, 16.13], [1.13, 5.77, 16.72], [1.13, 2.71, 16.92], [3.39, 4.86, 18.28], [3.39, 1.8, 18.48], [1.13, 7.41, 19.09], [1.13, 3.56, 20.65], [3.37, 5.61, 21.38], [3.39, 0.99, 21.46], [1.12, 6.43, 22.99], [1.12, 2.0, 22.87], [3.39, 3.75, 23.53], [0.07, 2.75, 43.37], [3.83, 4.02, 43.37], [3.85, 4.01, 40.0], [0.09, 2.75, 40.0], [0.07, 2.76, 36.6], [3.83, 4.02, 36.6], [3.83, 4.02, 33.35], [0.07, 2.76, 33.35], [0.07, 2.75, 29.95], [3.83, 4.01, 29.95], [3.88, 4.0, 26.61], [0.12, 2.74, 26.59], [0.07, 5.28, 43.37], [3.83, 6.54, 43.37], [3.85, 6.53, 40.0], [0.09, 5.27, 40.0], [0.07, 5.28, 36.6], [3.83, 6.54, 36.6], [3.83, 6.54, 33.35], [0.07, 5.28, 33.35], [0.07, 5.27, 29.95], [3.83, 6.53, 29.95], [3.88, 6.52, 26.57], [0.12, 5.26, 26.6], [2.33, 4.02, 43.37], [1.57, 5.28, 43.37], [1.59, 5.27, 40.0], [2.35, 4.01, 40.0], [2.33, 4.02, 36.6], [1.57, 5.28, 36.6], [1.57, 5.28, 33.35], [2.33, 4.02, 33.35], [2.33, 4.01, 29.95], [1.57, 5.27, 29.95], [1.62, 5.26, 26.6], [2.38, 4.0, 26.63], [0.07, 0.23, 43.37], [3.83, 1.49, 43.37], [3.85, 1.49, 40.0], [0.09, 0.23, 40.0], [0.07, 0.24, 36.6], [3.83, 1.5, 36.6], [3.83, 1.5, 33.35], [0.07, 0.24, 33.35], [0.07, 0.23, 29.95], [3.83, 1.49, 29.95], [3.89, 1.47, 26.57], [0.12, 0.21, 26.55], [2.33, 6.54, 43.37], [1.57, 0.23, 43.37], [1.59, 0.23, 40.0], [2.35, 6.53, 40.0], [2.33, 6.54, 36.6], [1.57, 0.24, 36.6], [1.57, 0.24, 33.35], [2.33, 6.54, 33.35], [2.33, 6.53, 29.95], [1.57, 0.23, 29.95], [1.62, 0.21, 26.56], [2.38, 6.52, 26.58], [2.33, 1.49, 43.37], [1.57, 2.75, 43.37], [1.59, 2.75, 40.0], [2.35, 1.49, 40.0], [2.33, 1.5, 36.6], [1.57, 2.76, 36.6], [1.57, 2.76, 33.35], [2.33, 1.5, 33.35], [2.33, 1.49, 29.95], [1.57, 2.75, 29.95], [1.62, 2.74, 26.6], [2.38, 1.48, 26.56]], "relaxed_positions_A": [[3.39, 7.47, 7.03], [1.13, 5.75, 7.78], [1.13, 2.6, 7.68], [3.39, 4.73, 9.22], [3.39, 1.76, 9.21], [1.13, 7.31, 10.0], [1.13, 3.64, 11.62], [3.39, 5.58, 12.2], [3.39, 1.08, 12.39], [1.13, 6.49, 13.75], [1.13, 1.98, 13.95], [3.39, 3.95, 14.54], [3.39, 0.16, 16.13], [1.13, 5.77, 16.72], [1.13, 2.71, 16.92], [3.39, 4.86, 18.28], [3.39, 1.8, 18.48], [1.13, 7.41, 19.07], [1.14, 3.51, 20.64], [3.4, 5.58, 21.38], [3.39, 0.97, 21.45], [1.14, 6.41, 22.96], [1.13, 1.97, 22.9], [3.4, 3.74, 23.51], [0.11, 2.74, 43.17], [3.88, 4.0, 43.17], [3.89, 4.0, 39.79], [0.13, 2.74, 39.79], [0.11, 2.75, 36.4], [3.87, 4.01, 36.4], [3.88, 4.01, 33.15], [0.11, 2.75, 33.14], [0.07, 2.75, 29.89], [3.84, 4.01, 29.89], [3.89, 4.01, 26.61], [0.12, 2.75, 26.6], [0.11, 5.27, 43.17], [3.88, 6.53, 43.17], [3.89, 6.52, 39.79], [0.13, 5.26, 39.79], [0.11, 5.27, 36.4], [3.87, 6.53, 36.4], [3.88, 6.53, 33.15], [0.11, 5.27, 33.14], [0.07, 5.27, 29.89], [3.84, 6.53, 29.89], [3.89, 6.53, 26.58], [0.12, 5.27, 26.61], [2.37, 4.0, 43.17], [1.61, 5.27, 43.17], [1.63, 5.26, 39.79], [2.39, 4.0, 39.79], [2.37, 4.01, 36.4], [1.61, 5.27, 36.4], [1.62, 5.27, 33.15], [2.37, 4.01, 33.14], [2.34, 4.01, 29.89], [1.57, 5.27, 29.89], [1.62, 5.27, 26.61], [2.38, 4.01, 26.64], [0.11, 0.22, 43.17], [3.88, 1.48, 43.17], [3.89, 1.48, 39.79], [0.13, 0.22, 39.79], [0.11, 0.23, 36.4], [3.87, 1.49, 36.4], [3.88, 1.49, 33.15], [0.11, 0.23, 33.14], [0.07, 0.22, 29.88], [3.84, 1.48, 29.88], [3.89, 1.49, 26.58], [0.12, 0.23, 26.56], [2.37, 6.53, 43.17], [1.61, 0.22, 43.17], [1.63, 0.22, 39.79], [2.39, 6.52, 39.79], [2.37, 6.53, 36.4], [1.61, 0.23, 36.4], [1.62, 0.23, 33.15], [2.37, 6.53, 33.14], [2.33, 6.53, 29.88], [1.57, 0.22, 29.88], [1.63, 0.22, 26.57], [2.39, 6.53, 26.59], [2.37, 1.48, 43.17], [1.61, 2.74, 43.17], [1.63, 2.74, 39.79], [2.39, 1.48, 39.79], [2.37, 1.49, 36.4], [1.61, 2.75, 36.4], [1.62, 2.75, 33.15], [2.37, 1.49, 33.14], [2.33, 1.49, 29.89], [1.57, 2.75, 29.89], [1.63, 2.76, 26.61], [2.39, 1.49, 26.56]], "largest_force_eV_per_A": 0.048}, "notes_on_the_results": {"warnings": ["The comparison with measurements had no search of the whole zone, and took every spin–orbit shift from r²SCAN, so it doesn't test how the edges of PbCl₂ are found here."]}, "run_times": ["structure search with the learned potential PET-MAD and D3 (96 atoms): 274 s on 16 vCPUs (AMD EPYC).", "r²SCAN+rVV10 potentials and edges of a bulk crystal in our DFT code, 2 runs (4 to 12 atoms): 3 to 6 s each on 16 vCPUs (AMD EPYC).", "HSE06 band edges of a bulk crystal in our DFT code, 2 runs (4 to 12 atoms): 4 to 9 s each on 16 vCPUs (AMD EPYC).", "r²SCAN+rVV10 relaxation of a slab in our DFT code, 3 runs (24 to 96 atoms): 24 to 167 s each on 16 vCPUs (Intel Xeon).", "r²SCAN+rVV10 single point of a slab in our DFT code, 3 runs (24 to 96 atoms): 33 to 128 s each on 16 vCPUs (Intel Xeon).", "HSE06 band edges of PbCl₂, at listed points and over the zone, in our DFT code (12 atoms): 16 s on 16 vCPUs (AMD EPYC).", "HSE06 band edges of PbCl₂ over the zone, without and with spin–orbit coupling, each started from r²SCAN, in our DFT code (12 atoms): 79 s on 16 vCPUs (Intel Xeon).", "HSE06 band edges of BN, at listed points and over the zone, in our DFT code (4 atoms): 6 s on 16 vCPUs (AMD EPYC)."]}